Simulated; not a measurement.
{"formula": "Ba2SiO4", "space_group": "Pnma", "property": "Bader charges", "method": {"name": "r²SCAN, with Bader's analysis of the density", "program": "our DFT code", "known_error": "In our tests on over 100 crystals, our DFT code's and VASP's mean charges of an element differed by 0.01 e in the median, and by about 0.3 e at most, in perchlorates, where our DFT code's match a calculation with all the electrons."}, "notes": ["A Bader charge is not an oxidation state: in a salt it's usually smaller, and in an alloy it also counts how the atoms share the space.", "Our own script averages the atoms' charges, and gives any maximum of the density on a bond between two like atoms of a non-metal or metalloid to those atoms.", "The remaining notes are on the crystal's structure and ground state.", "The gap in r²SCAN is typically 20 to 30% too narrow, by our tests."], "values": {"mean_charges_e": {"Ba": 1.61, "Si": 3.28, "O": -1.62}, "mean_basin_volumes_Å3": {"Ba": 23.2, "Si": 2.8, "O": 15.7}}, "structure": {"cell": {"a": 7.521, "b": 5.802, "c": 10.257}, "sites": [["Ba", "4c", 0.0086, 0.25, 0.1943], ["Ba", "4c", 0.339, 0.25, 0.9155], ["Si", "4c", 0.272, 0.25, 0.5794], ["O", "4c", 0.1941, 0.25, 0.4291], ["O", "4c", 0.4885, 0.25, 0.584], ["O", "8d", 0.1928, 0.0189, 0.6498]], "relaxed_in": "r²SCAN", "starting_structure": "a guess, made by putting other elements into another crystal's structure, and relaxing or resizing it with learned potentials"}, "ground_state": {"method": "r²SCAN", "program": "our DFT code", "energy_above_hull_meV_per_atom": 0, "magnetic_order": "none"}, "notes_on_the_results": {"notes": ["The remaining notes are on the crystal's structure and ground state.", "The crystal's relaxation began in space group P2_1/c with 28 atoms in the primitive cell, and ended within 0.03 Å of the higher symmetry of space group Pnma."]}, "run_times": {"this_property": ["Our DFT code, r²SCAN single point with Bader charges (28 atoms, 90 k-points): 20 s on 16 vCPUs (AMD EPYC)."]}}